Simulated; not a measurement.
{"series": "Core-level shifts of the host's atoms around a guest on a site of Zr next to an interstitial H in Hf₀.₅Zr₀.₅O₂ in hafnia's polar orthorhombic form, with Hf and Zr in alternate (001) planes", "what_changes": "the guest and the charge, and with them at times the shape or the kind of site", "about": "These values are gathered from the members' own records, and the series may have further members that aren't given here. A pair of members is compared in the methods that have both. The methods disagree on it if two put it in opposite orders, each by more than any stated margin, and it's otherwise too close to tell if one is within that margin. Signs are counted likewise. A percentage is null where the mean size is within the margin. Agreement between methods doesn't show that they're right.", "quantities": [{"quantity": "the O 1s shift of any O that is bonded to H, or else of the defect's own O, or else of the one whose bonds it changes most, or if our count of bonds finds none, of the one within 5.5 Å that has the largest initial-state shift, against its own site in the perfect crystal (or, if it's on none, the mean of the sites), in eV", "methods_and_checks": ["Each is a ΔSCF shift in VASP, with a whole core hole, on r²SCAN's structure in a cell of 144 sites, and is positive for a higher binding energy. A small v is a vacancy. This method missed its lab check: r²SCAN's shifts of hosts' atoms were a mean 56% off those measured for the same bonds at surfaces, at interfaces and in films, mostly too large at charged defects and too small at neutral ones, and its shifts of guests were 89% off. That of Si–H in silicon had the wrong sign, and no metal's line was checked."], "members": [{"member": "Al_Zr–H_i(-2)", "note": "The O is on or near a site of its own, 2.0 Å from the nearest part of the defect, and has 1 Al at 2.00 Å, 2 Hf at 2.10 to 2.24 Å and 1 Zr at 2.39 Å.", "r²SCAN": -0.54, "HSE06": -0.58, "PBEsol": -0.53}, {"member": "Al_Zr–H_i(0)", "note": "The O is on or near a site of its own, 1.0 Å from the nearest part of the defect, and has 1 H at 0.98 Å, 1 Al at 1.96 Å, 1 Hf at 2.38 Å and 1 Zr at 2.45 Å.", "r²SCAN": 1.84, "HSE06": 1.81, "PBEsol": 1.67}, {"member": "La_Zr–H_i(-2)", "note": "The O is on or near a site of its own, 2.3 Å from the nearest part of the defect, and has 2 Hf at 2.05 to 2.28 Å, 1 Zr at 2.17 Å, 1 La at 2.32 Å and 2 O at 2.37 to 2.38 Å.", "r²SCAN": -0.38, "HSE06": -0.36, "PBEsol": -0.32}, {"member": "La_Zr–H_i(0)", "note": "The O is on or near a site of its own, 1.0 Å from the nearest part of the defect, and has 1 H at 0.97 Å, 1 Zr at 2.13 Å, 1 Hf at 2.24 Å and 1 La at 2.47 Å.", "r²SCAN": 2.22, "HSE06": 2.24, "PBEsol": 2.03}, {"member": "Y_Zr–H_i(-2)", "note": "The O is on or near a site of its own, 2.2 Å from the nearest part of the defect, and has 2 Hf at 2.06 to 2.32 Å, 1 Zr at 2.21 Å, 1 Y at 2.22 Å and 3 O at 2.41 to 2.59 Å.", "r²SCAN": -0.47, "HSE06": -0.46, "PBEsol": -0.4}, {"member": "Y_Zr–H_i(0)", "note": "The O is on or near a site of its own, 1.0 Å from the nearest part of the defect, and has 1 H at 0.98 Å, 2 Hf at 2.14 to 2.22 Å and 1 Y at 2.41 Å.", "r²SCAN": 2.37, "HSE06": 2.38, "PBEsol": 2.17}], "agreement": {"margin": 0.1, "all methods": {"on_each_member's_sign": {"agree": 6, "disagree": 0}, "on_each_pair's_order": {"agree": 13, "disagree": 0, "too_close_to_tell": 2}}, "HSE06 against r²SCAN": {"on_each_member's_sign": {"agree": 6, "disagree": 0}, "on_each_pair's_order": {"agree": 13, "disagree": 0, "too_close_to_tell": 2}, "mean_difference": -0.00167, "mean_absolute_difference_as_percent_of_the_mean_size": 1.7, "mean_absolute_difference_in_changes_between_members_as_percent_of_their_mean_size": 1.8}, "PBEsol against r²SCAN": {"on_each_member's_sign": {"agree": 6, "disagree": 0}, "on_each_pair's_order": {"agree": 13, "disagree": 0, "too_close_to_tell": 2}, "mean_difference": -0.07, "mean_absolute_difference_as_percent_of_the_mean_size": 9.0, "mean_absolute_difference_in_changes_between_members_as_percent_of_their_mean_size": 9.2}}}, {"quantity": "the Hf 4f shift of the defect's own Hf, or else of the one whose bonds it changes most, or if our count of bonds finds none, of the one within 5.5 Å that has the largest initial-state shift, against its own site in the perfect crystal (or, if it's on none, the mean of the sites), in eV", "methods_and_checks": ["Each is a ΔSCF shift in VASP, with a whole core hole, on r²SCAN's structure in a cell of 144 sites, and is positive for a higher binding energy. A small v is a vacancy. This method missed its lab check: r²SCAN's shifts of hosts' atoms were a mean 56% off those measured for the same bonds at surfaces, at interfaces and in films, mostly too large at charged defects and too small at neutral ones, and its shifts of guests were 89% off. That of Si–H in silicon had the wrong sign, and no metal's line was checked. In our tests on a few gas molecules, this PAW file for Hf, with its frozen core, made Hf 4f shifts from the HfO₂ molecule's line about 0.3 eV (19%) larger than all-electron ΔSCF's in PySCF."], "members": [{"member": "Al_Zr–H_i(-2)", "note": "The Hf is on or near a site of its own, 2.0 Å from the nearest part of the defect, and has 1 H at 1.99 Å and 7 O at 2.03 to 2.36 Å.", "r²SCAN": -0.49, "HSE06": -0.52, "PBEsol": -0.48}, {"member": "La_Zr–H_i(-2)", "note": "The Hf is on or near a site of its own, 2.0 Å from the nearest part of the defect, and has 7 O at 2.01 to 2.26 Å and 1 H at 2.04 Å.", "r²SCAN": -0.54, "HSE06": -0.57, "PBEsol": -0.53}, {"member": "La_Zr–H_i(0)", "note": "The Hf is on or near a site of its own, 3.8 Å from the nearest part of the defect, and has 7 O at 2.02 to 2.29 Å. It was chosen for its initial-state shift.", "r²SCAN": -0.15, "HSE06": -0.15, "PBEsol": -0.15}, {"member": "Y_Zr–H_i(-2)", "note": "The Hf is on or near a site of its own, 2.0 Å from the nearest part of the defect, and has 1 H at 2.01 Å and 7 O at 2.02 to 2.26 Å.", "r²SCAN": -0.56, "HSE06": -0.6, "PBEsol": -0.55}], "agreement": {"margin": 0.1, "all methods": {"on_each_member's_sign": {"agree": 4, "disagree": 0}, "on_each_pair's_order": {"agree": 3, "disagree": 0, "too_close_to_tell": 3}}, "HSE06 against r²SCAN": {"on_each_member's_sign": {"agree": 4, "disagree": 0}, "on_each_pair's_order": {"agree": 3, "disagree": 0, "too_close_to_tell": 3}, "mean_difference": -0.025, "mean_absolute_difference_as_percent_of_the_mean_size": 5.7, "mean_absolute_difference_in_changes_between_members_as_percent_of_their_mean_size": 9.4}, "PBEsol against r²SCAN": {"on_each_member's_sign": {"agree": 4, "disagree": 0}, "on_each_pair's_order": {"agree": 3, "disagree": 0, "too_close_to_tell": 3}, "mean_difference": 0.0075, "mean_absolute_difference_as_percent_of_the_mean_size": 1.7, "mean_absolute_difference_in_changes_between_members_as_percent_of_their_mean_size": 2.3}}}]}